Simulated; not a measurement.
{"title": "Ordered monolayers of R–PO(OH)₂ (R = undecyl) on bare Rh(111)", "method": "Plane-wave PAW DFT in VASP 6.6.1, at 0 K with no vibrations. rev-vdW-DF2 relaxed the structures, and r²SCAN+rVV10, optB88-vdW and BEEF-vdW are single points on those. The three vdW-DFs use VASP's recommended PAW datasets at 500 eV, and r²SCAN+rVV10 harder ones at 600 eV. The single points have real-space projectors, a dipole correction and on a metal a finer mesh of k-points than the relaxations. Smearing is Gaussian, of 0.15 eV on a metal and otherwise 0.03, and energies are extrapolated to none. At each density, rigid molecules with extended chains were packed from random starts, the learned potential PET-MAD-S with D3 relaxed and varied the best of those, and DFT relaxed the lowest few. The free molecule is the lowest of up to four conformers, with its chain extended. A second search on the potential began from the lowest arrangements of the heads and their protons that it had found with ethyl tails.", "known_errors": "This kind of calculation missed our marks against measured monolayers, each of which was compared at its measured density, or else at the one with the lowest energy per molecule. For 33 layers the change of work function was off by 0.5 to 0.6 eV (69 to 87%, by the functional), mostly too negative, which is about as poor as guessing one value. Only 8 of those were measured from a clean face, and there rev-vdW-DF2 was off by 0.4 eV (56%). The tilts of 22 were off by 23° (109%), mostly too large. The thicknesses of 13 were off by 18%, and the densities of 18 by 19%, both mostly too small. The energies are unchecked. A second, harder search of 55 random layers found a packing over 0.1 eV lower for 3 of them, by up to 0.3 eV (16%). It moved their changes of work function, which depend strongly on the packing, by about 0.14 eV (12%) on average, and by up to 1.6 eV. Finer k-points moved 16 layers' energies by at most 0.02 eV (0.3% on average). The layer is a perfect crystal with at most three molecules in its cell, on a flat face. So small a cell can space the heads unevenly, which overstates a layer's crowding. A real layer has disordered chains, domains and pinholes, and may rebuild the face, as thiolates do on Cu, Ag and Au by binding adatoms. The search started from the stated form of the head, with acidic protons free to move, so another form may be lower. No barrier to forming the layer, or to its falling apart, was calculated. The energies leave out the entropy that a gas loses on binding, and any solvent, so they don't by themselves say which density forms. ", "face": {"name": "bare Rh(111)", "made": "The slab was cut from the bulk crystal, with 4 atomic layers. The lowest 2 are held at the bulk's places. It keeps the lattice constants of r²SCAN+rVV10, and was relaxed again in each layer's own cell.", "caveat": "In r²SCAN+rVV10 this slab is slightly lower with weak magnetic moments, which are probably an artefact of the functional."}, "molecule": {"formula": "C₁₁H₂₅O₃P", "smiles": "OP(=O)(O)CCCCCCCCCCC", "R": "undecyl"}, "equation": "R–PO(OH)₂ → RPO₃H* + ½ H₂", "notation": "* marks what is on the face, and a negative energy is downhill from the clean face and the gas. A tilt is from the face's normal, and the thickness runs from the clean face's highest atom to each molecule's highest, both other than H, and is averaged over the cell's molecules. The change of work function is that of the vacuum level over the face, against that under the slab.", "layers": [{"molecules_per_nm²": 4.6, "area_per_molecule_Å²": 21.7, "molecules_in_the_cell": 2, "k_points": "5×9", "energy_of_the_equation_per_molecule_eV": {"rev-vdW-DF2": -2.33, "r²SCAN+rVV10": -2.6, "optB88-vdW": -2.83, "BEEF-vdW": -1.68}, "energy_per_area_in_rev-vdW-DF2_eV_per_nm²": -10.7, "change_of_work_function_eV": {"rev-vdW-DF2": -1.55, "r²SCAN+rVV10": -1.46, "optB88-vdW": -1.5, "BEEF-vdW": -1.32}, "work_function_of_the_clean_slab_eV": {"rev-vdW-DF2": 5.46, "r²SCAN+rVV10": 5.25, "optB88-vdW": 5.47, "BEEF-vdW": 5.36}, "tilt_of_each_tail_degrees": [36, 35], "thickness_Å": 14.8, "gauche_bonds_within_the_cell's_tails": 0, "each_molecule's_bonds_to_the_face_Å": ["O–Rh 2.10, O–Rh 2.13", "O–Rh 2.11, O–Rh 2.15"], "packings_relaxed_with_the_potential": 240, "DFT's_other_packings_above_it_eV_per_molecule": [0.07, 0.12, 0.15]}, {"molecules_per_nm²": 4.02, "area_per_molecule_Å²": 24.9, "molecules_in_the_cell": 1, "k_points": "8×9", "energy_of_the_equation_per_molecule_eV": {"rev-vdW-DF2": -2.33, "r²SCAN+rVV10": -2.6, "optB88-vdW": -2.82, "BEEF-vdW": -1.72}, "energy_per_area_in_rev-vdW-DF2_eV_per_nm²": -9.4, "change_of_work_function_eV": {"rev-vdW-DF2": -1.32, "r²SCAN+rVV10": -1.24, "optB88-vdW": -1.29, "BEEF-vdW": -1.13}, "work_function_of_the_clean_slab_eV": {"rev-vdW-DF2": 5.46, "r²SCAN+rVV10": 5.25, "optB88-vdW": 5.47, "BEEF-vdW": 5.37}, "tilt_of_each_tail_degrees": [45], "thickness_Å": 13.4, "gauche_bonds_within_the_cell's_tails": 0, "each_molecule's_bonds_to_the_face_Å": ["O–Rh 2.10, O–Rh 2.15"], "packings_relaxed_with_the_potential": 238, "DFT's_other_packings_above_it_eV_per_molecule": [0.01, 0.07, 0.16]}, {"molecules_per_nm²": 3.22, "area_per_molecule_Å²": 31.1, "molecules_in_the_cell": 1, "k_points": "6×9", "energy_of_the_equation_per_molecule_eV": {"rev-vdW-DF2": -2.29, "r²SCAN+rVV10": -2.55, "optB88-vdW": -2.75, "BEEF-vdW": -1.76}, "energy_per_area_in_rev-vdW-DF2_eV_per_nm²": -7.4, "change_of_work_function_eV": {"rev-vdW-DF2": -1.31, "r²SCAN+rVV10": -1.25, "optB88-vdW": -1.28, "BEEF-vdW": -1.13}, "work_function_of_the_clean_slab_eV": {"rev-vdW-DF2": 5.46, "r²SCAN+rVV10": 5.26, "optB88-vdW": 5.47, "BEEF-vdW": 5.37}, "tilt_of_each_tail_degrees": [53], "thickness_Å": 12.1, "gauche_bonds_within_the_cell's_tails": 0, "each_molecule's_bonds_to_the_face_Å": ["O–Rh 2.11, O–Rh 2.14"], "packings_relaxed_with_the_potential": 239, "DFT's_other_packings_above_it_eV_per_molecule": [0.01, 0.18]}], "between_the_densities": {"molecules_per_nm²_with_the_lowest_energy_per_molecule": {"rev-vdW-DF2": 4.02, "r²SCAN+rVV10": 4.6, "optB88-vdW": 4.6, "BEEF-vdW": 3.22}, "one_density_is_within_0.05_eV_of_the_lowest_in_every_method": true, "energy_of_each_added_molecule_eV": {"from 3.22 to 4.02 per nm²": {"rev-vdW-DF2": -2.5, "r²SCAN+rVV10": -2.8, "optB88-vdW": -3.1, "BEEF-vdW": -1.5}, "from 4.02 to 4.60 per nm²": {"rev-vdW-DF2": -2.3, "r²SCAN+rVV10": -2.6, "optB88-vdW": -2.9, "BEEF-vdW": -1.5}}, "note": "An added molecule's energy is a small difference between two layers, which magnifies their errors several times."}, "structure_of_one_layer": {"molecules_per_nm²": 4.6, "cell_Å": [[-6.696, -6.959, 0.0], [4.018, -2.32, 0.0], [0.0, 0.0, 42.0]], "atoms_Å": ["Rh 2.68 -3.09 1.00 held", "Rh 0.00 -1.55 3.19 held", "Rh 1.34 -2.32 5.34", "Rh 2.68 -3.09 7.47", "Rh 0.00 -3.09 1.00 held", "Rh 1.34 -3.87 3.19 held", "Rh -1.34 -2.33 5.36", "Rh 0.02 -3.08 7.58", "Rh -2.68 -7.73 1.00 held", "Rh -5.36 -6.19 3.19 held", "Rh -4.01 -6.95 5.38", "Rh -2.70 -7.76 7.54", "Rh 1.34 -0.77 1.00 held", "Rh 2.68 -1.55 3.19 held", "Rh 0.00 0.00 5.33", "Rh 1.33 -0.79 7.48", "Rh -1.34 -5.41 1.00 held", "Rh 0.00 -6.19 3.19 held", "Rh -2.68 -4.64 5.38", "Rh -1.34 -5.42 7.51", "Rh -4.02 -5.41 1.00 held", "Rh -2.68 -6.19 3.19 held", "Rh -1.34 -6.96 5.37", "Rh -4.02 -5.42 7.58", "Rh -2.68 -3.09 1.00 held", "Rh -1.34 -3.87 3.19 held", "Rh 0.01 -4.63 5.40", "Rh -2.68 -3.11 7.60", "O -4.15 -5.52 9.71", "P -5.53 -5.38 10.39", "O -6.70 -5.96 9.57", "O -5.83 -3.85 10.72", "C -5.40 -6.27 11.94", "C -6.63 -6.19 12.86", "C -6.47 -7.12 14.06", "C -7.71 -7.22 14.95", "C -7.52 -8.21 16.10", "C -8.73 -8.37 17.02", "C -8.49 -9.40 18.12", "C -9.67 -9.57 19.08", "C -9.40 -10.60 20.18", "C -10.57 -10.78 21.15", "C -10.27 -11.79 22.26", "H -6.72 -3.53 10.35", "H -4.49 -5.91 12.46", "H -5.20 -7.32 11.65", "H -6.77 -5.15 13.20", "H -7.52 -6.48 12.29", "H -6.22 -8.14 13.69", "H -5.60 -6.80 14.67", "H -8.58 -7.53 14.33", "H -7.96 -6.22 15.36", "H -7.26 -9.20 15.67", "H -6.64 -7.91 16.70", "H -9.62 -8.66 16.42", "H -8.98 -7.39 17.47", "H -7.59 -9.11 18.70", "H -8.25 -10.37 17.66", "H -10.57 -9.87 18.51", "H -9.92 -8.59 19.54", "H -9.15 -11.57 19.72", "H -8.50 -10.30 20.75", "H -10.83 -9.80 21.60", "H -11.46 -11.10 20.58", "H -9.42 -11.46 22.87", "H -10.01 -12.78 21.84", "H -11.13 -11.93 22.93", "O 0.04 -2.64 9.68", "P -1.32 -2.62 10.44", "O -2.47 -3.30 9.69", "O -1.74 -1.14 10.82", "C -0.96 -3.46 12.00", "C -2.14 -3.65 12.96", "C -1.76 -4.61 14.09", "C -2.88 -4.84 15.11", "C -2.51 -5.87 16.18", "C -3.62 -6.10 17.20", "C -3.27 -7.14 18.26", "C -4.39 -7.36 19.28", "C -4.05 -8.39 20.36", "C -5.19 -8.61 21.36", "C -4.84 -9.63 22.45", "H -2.58 -0.81 10.36", "H -0.15 -2.89 12.48", "H -0.55 -4.44 11.70", "H -2.46 -2.68 13.37", "H -3.00 -4.06 12.40", "H -1.46 -5.58 13.64", "H -0.86 -4.23 14.61", "H -3.79 -5.18 14.58", "H -3.14 -3.88 15.59", "H -2.25 -6.83 15.69", "H -1.59 -5.55 16.70", "H -4.54 -6.42 16.67", "H -3.88 -5.14 17.69", "H -2.35 -6.83 18.80", "H -3.02 -8.10 17.77", "H -5.31 -7.69 18.75", "H -4.65 -6.40 19.75", "H -3.79 -9.35 19.88", "H -3.14 -8.06 20.90", "H -5.45 -7.64 21.83", "H -6.09 -8.93 20.82", "H -3.97 -9.29 23.04", "H -4.58 -10.60 22.01", "H -5.68 -9.78 23.14"]}, "run_times": ["rev-vdW-DF2 relaxation of a molecule in VASP, with the learned potential PET-MAD-S choosing the steps, 4 runs (40 atoms): 436 to 760 s each on 32 vCPUs (AMD EPYC).", "single points of a molecule in VASP, in rev-vdW-DF2, optB88-vdW, BEEF-vdW (40 atoms): 299 s on 32 vCPUs (Intel Xeon).", "single points of a molecule in VASP, in r²SCAN+rVV10 (40 atoms): 511 s on 32 vCPUs (AMD EPYC).", "rev-vdW-DF2 relaxation of a molecule in VASP, with the learned potential PET-MAD-S choosing the steps (2 atoms): 160 s on 8 vCPUs (AMD EPYC).", "single points of a molecule in VASP, in rev-vdW-DF2, optB88-vdW, BEEF-vdW (2 atoms): 206 s on 8 vCPUs (AMD EPYC).", "single points of a molecule in VASP, in r²SCAN+rVV10 (2 atoms): 183 s on 8 vCPUs (AMD EPYC).", "search over packings with the learned potential PET-MAD-S and D3, 6 runs (52 to 106 atoms): 280 to 1,132 s each on 32 vCPUs (AMD EPYC, Intel Xeon).", "rev-vdW-DF2 relaxation in VASP, with the learned potential PET-MAD-S choosing the steps, 11 runs (55 to 106 atoms): 831 to 6,947 s each on 32 vCPUs (AMD EPYC, Intel Xeon).", "rev-vdW-DF2 relaxation in VASP, with the learned potential PET-MAD-S choosing the steps, 7 runs (16 to 28 atoms): 708 to 4,140 s each on 16 vCPUs (AMD EPYC, Intel Xeon).", "single points in VASP, in rev-vdW-DF2, optB88-vdW, BEEF-vdW, 4 runs (55 to 106 atoms): 1,882 to 5,602 s each on 32 vCPUs (AMD EPYC, Intel Xeon).", "single points in VASP, in r²SCAN+rVV10, 6 runs (16 to 106 atoms): 2,300 to 14,069 s each on 32 vCPUs (AMD EPYC, Intel Xeon).", "single points in VASP, in rev-vdW-DF2, with spin, 3 runs (55 to 106 atoms): 776 to 2,609 s each on 32 vCPUs (AMD EPYC, Intel Xeon).", "single points in VASP, in rev-vdW-DF2, optB88-vdW, BEEF-vdW, 4 runs (16 to 28 atoms): 2,597 to 6,991 s each on 16 vCPUs (AMD EPYC, Intel Xeon).", "search over packings with the learned potential PET-MAD-S and D3, 12 runs (28 to 59 atoms): 192 to 695 s each on 16 vCPUs (AMD EPYC, Intel Xeon)."]}